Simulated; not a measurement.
{"formula": "Ta2Ni9Ag", "space_group": "P4/mmm", "property": "Bader charges", "method": {"name": "r²SCAN, with Bader's analysis of the density", "program": "our DFT code", "known_error": "In our tests on over 100 crystals, our DFT code's and VASP's mean charges of an element differed by 0.01 e in the median, and by about 0.3 e at most, in perchlorates, where our DFT code's match a calculation with all the electrons."}, "notes": ["Sites are numbered by element in the order of the structure's list, and are given only where an element's atoms differ by 0.05 e or more.", "A Bader charge is not an oxidation state: in a salt it's usually smaller, and in an alloy it also counts how the atoms share the space.", "Our own script averages the atoms' charges, and gives any maximum of the density on a bond between two like atoms of a non-metal or metalloid to those atoms.", "Electrons between the atoms, as in an electride, count as an atom's unless the density has a maximum there.", "The values leave out spin–orbit coupling."], "caution": "The crystal's structure or ground state is in some doubt; see the notes after the results.", "structure": {"cell": {"a": 3.635, "c": 10.922}, "sites": [["Ta", "2g", 0, 0, 0.3284], ["Ni", "1c", 0.5, 0.5, 0], ["Ni", "2e", 0, 0.5, 0.5], ["Ni", "2h", 0.5, 0.5, 0.3376], ["Ni", "4i", 0, 0.5, 0.1729], ["Ag", "1a", 0, 0, 0]], "relaxed_in": "r²SCAN", "starting_structure": "a guess, made by putting other elements into a known structure and scaling its cell"}, "values": {"mean_charges_e": {"Ta": 1.35, "Ni": -0.28, "Ag": -0.17}, "charges_of_unlike_sites_e": {"Ni1": 0.04, "Ni2": -0.42, "Ni3": -0.41, "Ni4": -0.23}, "mean_basin_volumes_Å3": {"Ta": 12.3, "Ni": 11.7, "Ag": 14.7}}, "ground_state": {"method": "r²SCAN", "program": "our DFT code", "energy_above_hull_meV_per_atom": 71, "magnetic_order": "antiferromagnetic", "kind_of_order_is_decided_in_this_method": false}, "notes_on_the_results": {"notes": ["The remaining notes are on the crystal's structure and ground state.", "The magnetic order is undecided, since the lowest states are too close to rank with confidence. Only some starts reach its moments, and DFT often gives such a metal moments that the real one lacks, so this one's may not be real."]}, "run_times": {"this_property": ["Our DFT code, r²SCAN single point with Bader charges (24 atoms, 400 k-points, spin-polarised): 66 s on 16 vCPUs (AMD EPYC)."]}}